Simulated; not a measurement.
{"formula": "SrSn2", "space_group": "R-3m", "property": "plasma frequency and Fermi velocity", "method": {"name": "r²SCAN", "program": "The DFT code and BoltzTraP2 26.3.1", "known_error": "In our tests on 28 metals, its plasma frequencies missed the measured ones by 13% in the median and were mostly too high, most of all in the magnets Fe and FeSn, at 1.7 and 2.6 times the measured."}, "notes": ["BoltzTraP2 interpolated the bands from 550 irreducible k-points. The sums over the Fermi surface are at 300 K, without spin–orbit coupling. The plasma frequency is Drude's, unscreened. All electrons are taken to have one mean free path λ, which isn't calculated. Correlations that make electrons heavier are left out."], "values": {"plasma_frequency_eV": 1.46, "rms_fermi_velocity_1e5_m_per_s": 4.38, "resistivity_times_mean_free_path_1e-16_ohm_m2": 115, "lowest_plasma_frequency_eV": 1.28, "highest_plasma_frequency_eV": 1.75, "resistivity_times_mean_free_path_along_best_axis_1e-16_ohm_m2": 88.7, "resistivity_times_mean_free_path_along_worst_axis_1e-16_ohm_m2": 136}, "structure": {"cell": {"a": 4.529, "c": 17.528}, "sites": [["Sr", "3a", 0, 0, 0], ["Sn", "6c", 0, 0, 0.2041]], "relaxed_in": "r²SCAN", "starting_structure": "a guess, made by putting other elements into a known structure and scaling its cell"}, "ground_state": {"method": "r²SCAN", "program": "dft", "energy_above_hull_meV_per_atom": 0, "magnetic_order": "none"}, "notes_on_the_results": {"notes": ["The plasma frequency is 1.28 eV in the ab plane and 1.75 along c, with a root mean square of 1.46. On their own k-mesh, these sums have 0.15 states per eV and atom at the Fermi level.", "The resistivity times λ is 136 × 10⁻¹⁶ Ω m² in the ab plane and 88.7 along c, with a harmonic mean of 115."]}, "run_times": {"this_property": ["r²SCAN single point with band energies, 5 runs (3 atoms, 500 k-points): from 12 s (bands at 80 k-points) to 21 s (bands at 550 k-points) on 4 vCPUs (AMD EPYC), summing to 76 s.", "BoltzTraP2, band interpolation and Boltzmann transport, 3 runs (3 atoms, 4 bands): from 5 s (80 irreducible k-points) to 7 s (550 irreducible k-points) on 4 vCPUs (AMD EPYC), summing to 18 s.", "Together these used 6.3 vCPU-minutes."]}}